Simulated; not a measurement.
{"material": "F-43m GaAs(110) on P6₃mc InN(11-20)", "family": "junctions of semiconductors and insulators", "design": {"substrate": "InN", "film": "GaAs", "fit": 1}, "method": "One abrupt interface between two stoichiometric slabs in vacuum, at 0 K, with the film strained to the substrate. Indices are on the axes of each space group's standard setting. Each crystal was relaxed beforehand in r²SCAN+rVV10 in VASP. The learned potential PET-MAD ranked its faces and endings, and with D3 chose the arrangement, and but for magnetic metals and some other magnets set the film's thinning and inner displacements and each slab's far face, which DFT holds as they are. r²SCAN+rVV10 in our DFT code (PAW, 480 eV, dipole correction) relaxed up to 6 Å on each side of the interface, and the same atoms of each slab alone, for up to three pairs of endings. The values are those of the pair with the highest work of separation less the cost of its two cuts, which is the potential's less what the bare slabs gain in DFT. Band edges are those of the unstrained bulk crystals in HSE06, plus any spin–orbit shift from r²SCAN in VASP, lined up by the atoms' potentials in each slab's middle, and followed to the interface along any field there.", "check_against_measurements": {"summary": "The valence offsets were compared with published measurements on 103 pairs, whatever face was measured, and the conduction offsets on 40, many of them derived from measured gaps. They were 0.91 and 0.93 eV off (root mean square). Half of the valence offsets were within 0.38 eV, but 19 missed by over 1 eV, and the worst by 3.9 eV. Sorted afterwards, those with a face that is said to be made neutral by a partly filled plane, or with a warning of a field, did no better than predicting no change, and those with a gap of over 6 eV were about 1.2 eV off. The work and the dipole are unchecked. About a fifth of the library was added after this comparison: most of its magnets, ordered alloys and semimetals, every crystal of over 24 atoms, and those with Pr, Nd or a noble gas.", "properties": {"valence offset": {"bar": "missed, with a mean error in a change of 0.92 eV, against a bar of 0.35 and 1.76 for predicting no change", "least_change_taken_as_resolved": "0.95 eV"}, "conduction offset": {"bar": "missed, with a mean error in a change of 0.70 eV, against a bar of 0.35 and 1.42 for predicting no change", "least_change_taken_as_resolved": "0.95 eV"}}}, "known_limit": "Our DFT code often warns that a k-mesh, which is shifted off Γ, lacks the crystal's symmetry. For 107 bulk crystals with that warning, the HSE06 gaps were within 0.1 eV of VASP's. Its effect on the slabs is untested.", "warnings": ["Nothing tests how far the two crystals would react in time, or whether this interface could be grown. Other faces, endings or oxygen contents can give very different values."], "caution": "Some of these results are doubtful; see the notes after them.", "substrate": {"formula": "InN", "space_group": "P6_3mc", "lattice_lengths_A": [3.54, 3.54, 5.723], "face": "(11-20)", "cells_in_the_ending": 1, "outer_planes_before_relaxing": "In₂N₂, In₂N₂ at 1.8 Å", "on_the_relaxed_bare_face": "each element's outermost atom lies at a depth of 0.0 Å for N and 0.2 Å for In", "hse06_gap_eV": 0.68, "r2scan_rvv10_gap_without_spin_orbit_coupling_eV": 0.04, "spin_orbit_coupling_included": true, "bare_ionisation_energy_eV": 5.96, "bare_electron_affinity_eV": 5.27}, "film": {"formula": "GaAs", "space_group": "F-43m", "lattice_lengths_A": [5.65, 5.65, 5.65], "face": "(110)", "cells_in_the_ending": 1, "outer_planes_before_relaxing": "GaAs, GaAs at 2.0 Å", "on_the_relaxed_bare_face": "each element's outermost atom lies at a depth of 0.0 Å for As and 0.7 Å for Ga", "note": "The lattice lengths are the unstrained crystal's, and the bare levels the strained film's.", "hse06_gap_eV": 1.31, "r2scan_rvv10_gap_without_spin_orbit_coupling_eV": 1.02, "spin_orbit_coupling_included": true, "bare_ionisation_energy_eV": 5.21, "bare_electron_affinity_eV": 3.9}, "fit": "3 cells of GaAs(110) on 2 of InN(11-20), with [001] along [0001], in 70.2 Å² and 176 atoms; the film is strained by +2.3% and +1.3% in the plane and −0.7% along its normal", "values": {"valence_offset_eV": 0.73, "conduction_offset_eV": 1.35, "work_of_separation_J_per_m2": 1.12, "shortest_distance_across_A": 1.9, "interface_dipole_eV": -0.02, "alignment": "a broken gap (type III), with the lower conduction edge in InN and the higher valence edge in GaAs"}, "standard_errors": {"valence_offset_eV": 0.2, "conduction_offset_eV": 0.2, "interface_dipole_eV": 0.2}, "definitions": {"valence_offset_eV": "The film's valence edge less the substrate's.", "conduction_offset_eV": "The film's conduction edge less the substrate's.", "work_of_separation_J_per_m2": "The energy to part the interface into two relaxed slabs, with the film still strained.", "shortest_distance_across_A": "The shortest distance between an atom of the substrate and one of the film.", "interface_dipole_eV": "How far joining raises the film's levels against the substrate's, from where a common vacuum level puts them.", "standard_errors": "Rough allowances for tied endings, a field in a slab, charge in r²SCAN's bands or a semimetal's gap on the k-mesh. They aren't statistical, and leave out the method's own error."}, "search": ["the learned potential PET-MAD, with D3's dispersion, relaxed 32 placings, and has a work of separation of 1.12 J/m² for this one", "InN ends, before relaxing and in one cell of its face, in In₂N₂, In₂N₂ at 1.8 Å", "GaAs ends, before relaxing and in one cell of its face, in GaAs, GaAs at 2.0 Å"], "other_endings": [], "bonding": "shortest distance across 1.90 Å (Ga–N, the film's atom first); contacts within 1.17 times their covalent radii and 0.7 Å of both atoms' shortest: Ga–N 2.8 per nm² at 1.90–1.96 Å, As–N 2.8 per nm² at 1.92–1.97 Å, Ga–In 1.4 per nm² at 2.53 Å, As–In 1.4 per nm² at 2.61 Å", "structure": {"cell_A": [[5.723, 0.0, 0.0], [0.0, 12.264, 0.0], [0.0, 0.0, 60.48]], "symbols": "In In N N In In N N In In N N In In N N In In N N In In N N In In N N In In N N In In N N In In N N In In N N In In N N In In N N In In N N In In N N In In N N In In N N In In N N In In N N In In N N In In N N In In N N In In N N In In N N In In N N In In N N Ga As Ga As Ga As Ga As Ga As Ga As Ga As Ga As Ga As Ga As Ga As Ga As Ga As Ga As Ga As Ga As Ga As Ga As Ga As Ga As Ga As Ga As Ga As Ga As Ga As Ga As Ga As Ga As Ga As Ga As Ga As Ga As Ga As Ga As Ga As Ga As", "substrate_atoms": 104, "positions_from_the_learned_potential_A": [[5.6, 3.88, 7.92], [2.74, 2.25, 7.92], [3.57, 4.13, 7.67], [0.71, 2.0, 7.67], [0.01, 0.99, 9.42], [2.87, 5.14, 9.43], [3.57, 1.03, 9.47], [0.71, 5.1, 9.47], [0.0, 4.08, 11.26], [2.87, 2.05, 11.26], [3.56, 4.1, 11.23], [0.7, 2.03, 11.22], [0.01, 1.02, 13.0], [2.87, 5.11, 13.0], [3.57, 1.02, 13.0], [0.7, 5.11, 13.0], [0.01, 4.09, 14.77], [2.87, 2.04, 14.77], [3.57, 4.09, 14.77], [0.7, 2.04, 14.77], [0.01, 1.02, 16.54], [2.87, 5.11, 16.54], [3.57, 1.02, 16.54], [0.7, 5.11, 16.54], [0.01, 4.09, 18.31], [2.87, 2.04, 18.31], [3.57, 4.09, 18.31], [0.7, 2.04, 18.31], [0.01, 1.02, 20.08], [2.87, 5.11, 20.08], [3.57, 1.02, 20.08], [0.7, 5.11, 20.08], [0.01, 4.09, 21.86], [2.87, 2.04, 21.86], [3.57, 4.09, 21.86], [0.7, 2.04, 21.86], [0.01, 1.02, 23.63], [2.87, 5.11, 23.63], [3.57, 1.02, 23.63], [0.7, 5.11, 23.63], [5.7, 4.03, 25.32], [2.85, 2.0, 25.37], [3.54, 4.03, 25.38], [0.68, 1.99, 25.48], [0.02, 1.03, 27.31], [2.78, 5.12, 27.04], [3.58, 0.96, 27.13], [0.64, 5.17, 27.02], [5.49, 4.41, 28.8], [2.95, 2.09, 28.81], [3.37, 4.21, 28.93], [0.64, 2.43, 29.0], [5.6, 10.01, 7.92], [2.74, 8.38, 7.92], [3.57, 10.26, 7.67], [0.71, 8.13, 7.67], [0.01, 7.13, 9.42], [2.87, 11.27, 9.43], [3.57, 7.16, 9.47], [0.71, 11.23, 9.47], [0.0, 10.21, 11.26], [2.87, 8.19, 11.26], [3.56, 10.23, 11.23], [0.7, 8.16, 11.22], [0.01, 7.15, 13.0], [2.87, 11.24, 13.0], [3.57, 7.15, 13.0], [0.7, 11.24, 13.0], [0.01, 10.22, 14.77], [2.87, 8.18, 14.77], [3.57, 10.22, 14.77], [0.7, 8.18, 14.77], [0.01, 7.15, 16.54], [2.87, 11.24, 16.54], [3.57, 7.15, 16.54], [0.7, 11.24, 16.54], [0.01, 10.22, 18.31], [2.87, 8.18, 18.31], [3.57, 10.22, 18.31], [0.7, 8.18, 18.31], [0.01, 7.15, 20.08], [2.87, 11.24, 20.08], [3.57, 7.15, 20.08], [0.7, 11.24, 20.08], [0.01, 10.22, 21.86], [2.87, 8.18, 21.86], [3.57, 10.22, 21.86], [0.7, 8.18, 21.86], [0.01, 7.15, 23.63], [2.87, 11.24, 23.63], [3.57, 7.15, 23.63], [0.7, 11.24, 23.63], [0.0, 10.29, 25.4], [2.88, 8.21, 25.37], [3.56, 10.25, 25.46], [0.72, 8.26, 25.35], [5.71, 7.19, 27.02], [2.87, 11.18, 27.28], [3.56, 7.12, 27.1], [0.69, 11.22, 27.26], [0.0, 10.06, 28.93], [3.05, 7.74, 29.09], [3.57, 9.97, 29.03], [0.78, 8.02, 28.91], [4.85, 11.23, 52.16], [3.67, 9.18, 52.81], [2.41, 9.19, 50.69], [1.0, 11.23, 50.61], [5.26, 11.24, 48.62], [3.83, 9.19, 48.64], [2.4, 9.19, 46.65], [0.99, 11.24, 46.65], [5.26, 11.24, 44.67], [3.85, 9.19, 44.67], [2.4, 9.19, 42.68], [0.99, 11.24, 42.68], [5.26, 11.24, 40.7], [3.85, 9.19, 40.7], [2.4, 9.19, 38.72], [0.99, 11.24, 38.72], [5.26, 11.24, 36.73], [3.85, 9.19, 36.73], [2.43, 9.15, 34.74], [1.09, 11.21, 34.88], [5.35, 11.21, 33.0], [3.93, 9.21, 32.76], [2.89, 10.13, 30.78], [0.91, 11.43, 30.97], [4.85, 3.05, 52.16], [3.67, 1.01, 52.81], [2.41, 1.01, 50.69], [1.0, 3.06, 50.61], [5.26, 3.06, 48.62], [3.83, 1.02, 48.64], [2.4, 1.02, 46.65], [0.99, 3.06, 46.65], [5.26, 3.06, 44.67], [3.85, 1.02, 44.67], [2.4, 1.02, 42.68], [0.99, 3.06, 42.68], [5.26, 3.06, 40.7], [3.85, 1.02, 40.7], [2.4, 1.02, 38.72], [0.99, 3.06, 38.72], [5.26, 3.06, 36.73], [3.85, 1.02, 36.73], [2.34, 1.06, 34.85], [0.96, 3.1, 34.71], [5.13, 3.04, 32.78], [3.91, 0.94, 33.02], [2.63, 0.95, 31.03], [0.97, 2.8, 30.89], [4.85, 7.14, 52.16], [3.67, 5.1, 52.81], [2.41, 5.1, 50.69], [1.0, 7.15, 50.61], [5.26, 7.15, 48.62], [3.83, 5.1, 48.64], [2.4, 5.1, 46.65], [0.99, 7.15, 46.65], [5.26, 7.15, 44.67], [3.85, 5.1, 44.67], [2.4, 5.1, 42.68], [0.99, 7.15, 42.68], [5.26, 7.15, 40.7], [3.85, 5.1, 40.7], [2.4, 5.1, 38.72], [0.99, 7.15, 38.72], [5.26, 7.15, 36.73], [3.85, 5.1, 36.73], [2.4, 5.12, 34.72], [0.96, 7.15, 34.64], [5.25, 7.1, 32.59], [3.77, 5.1, 32.64], [2.48, 4.93, 30.51], [0.32, 6.71, 30.21]], "relaxed_positions_A": [[5.6, 3.88, 7.92], [2.74, 2.25, 7.92], [3.57, 4.13, 7.67], [0.71, 2.0, 7.67], [0.01, 0.99, 9.42], [2.87, 5.14, 9.43], [3.57, 1.03, 9.47], [0.71, 5.1, 9.47], [0.0, 4.08, 11.26], [2.87, 2.05, 11.26], [3.56, 4.1, 11.23], [0.7, 2.03, 11.22], [0.01, 1.02, 13.0], [2.87, 5.11, 13.0], [3.57, 1.02, 13.0], [0.7, 5.11, 13.0], [0.01, 4.09, 14.77], [2.87, 2.04, 14.77], [3.57, 4.09, 14.77], [0.7, 2.04, 14.77], [0.01, 1.02, 16.54], [2.87, 5.11, 16.54], [3.57, 1.02, 16.54], [0.7, 5.11, 16.54], [0.01, 4.09, 18.31], [2.87, 2.04, 18.31], [3.57, 4.09, 18.31], [0.7, 2.04, 18.31], [0.01, 1.02, 20.08], [2.87, 5.11, 20.08], [3.57, 1.02, 20.08], [0.7, 5.11, 20.08], [0.01, 4.09, 21.86], [2.87, 2.04, 21.86], [3.57, 4.09, 21.86], [0.7, 2.04, 21.86], [0.01, 1.02, 23.63], [2.87, 5.11, 23.63], [3.57, 1.02, 23.63], [0.7, 5.11, 23.63], [5.7, 4.02, 25.33], [2.85, 2.0, 25.38], [3.54, 4.04, 25.38], [0.68, 1.98, 25.49], [0.02, 1.02, 27.34], [2.77, 5.13, 27.04], [3.59, 0.99, 27.12], [0.63, 5.17, 27.01], [5.46, 4.41, 28.79], [2.94, 2.11, 28.82], [3.35, 4.23, 28.93], [0.63, 2.45, 29.01], [5.6, 10.01, 7.92], [2.74, 8.38, 7.92], [3.57, 10.26, 7.67], [0.71, 8.13, 7.67], [0.01, 7.13, 9.42], [2.87, 11.27, 9.43], [3.57, 7.16, 9.47], [0.71, 11.23, 9.47], [0.0, 10.21, 11.26], [2.87, 8.19, 11.26], [3.56, 10.23, 11.23], [0.7, 8.16, 11.22], [0.01, 7.15, 13.0], [2.87, 11.24, 13.0], [3.57, 7.15, 13.0], [0.7, 11.24, 13.0], [0.01, 10.22, 14.77], [2.87, 8.18, 14.77], [3.57, 10.22, 14.77], [0.7, 8.18, 14.77], [0.01, 7.15, 16.54], [2.87, 11.24, 16.54], [3.57, 7.15, 16.54], [0.7, 11.24, 16.54], [0.01, 10.22, 18.31], [2.87, 8.18, 18.31], [3.57, 10.22, 18.31], [0.7, 8.18, 18.31], [0.01, 7.15, 20.08], [2.87, 11.24, 20.08], [3.57, 7.15, 20.08], [0.7, 11.24, 20.08], [0.01, 10.22, 21.86], [2.87, 8.18, 21.86], [3.57, 10.22, 21.86], [0.7, 8.18, 21.86], [0.01, 7.15, 23.63], [2.87, 11.24, 23.63], [3.57, 7.15, 23.63], [0.7, 11.24, 23.63], [0.0, 10.29, 25.41], [2.87, 8.23, 25.37], [3.56, 10.27, 25.45], [0.71, 8.26, 25.35], [5.71, 7.19, 27.04], [2.88, 11.2, 27.29], [3.56, 7.13, 27.08], [0.71, 11.21, 27.26], [0.02, 10.04, 28.94], [3.07, 7.77, 29.07], [3.61, 10.03, 28.99], [0.79, 7.97, 28.95], [4.88, 11.19, 52.15], [3.7, 9.14, 52.8], [2.44, 9.15, 50.68], [1.03, 11.19, 50.6], [5.28, 11.19, 48.61], [3.86, 9.15, 48.64], [2.43, 9.15, 46.64], [1.02, 11.19, 46.64], [5.29, 11.19, 44.66], [3.88, 9.15, 44.66], [2.43, 9.15, 42.67], [1.02, 11.19, 42.67], [5.29, 11.19, 40.69], [3.88, 9.15, 40.69], [2.43, 9.15, 38.71], [1.02, 11.19, 38.71], [5.29, 11.19, 36.73], [3.88, 9.15, 36.73], [2.45, 9.1, 34.73], [1.12, 11.18, 34.87], [5.38, 11.16, 32.99], [3.98, 9.16, 32.79], [2.91, 9.94, 30.76], [0.98, 11.34, 30.98], [4.88, 3.01, 52.15], [3.7, 0.97, 52.8], [2.44, 0.97, 50.68], [1.03, 3.01, 50.6], [5.28, 3.02, 48.61], [3.86, 0.97, 48.64], [2.43, 0.97, 46.64], [1.02, 3.02, 46.64], [5.29, 3.02, 44.66], [3.88, 0.97, 44.66], [2.43, 0.97, 42.67], [1.02, 3.02, 42.67], [5.29, 3.02, 40.69], [3.88, 0.97, 40.69], [2.43, 0.97, 38.71], [1.02, 3.02, 38.71], [5.29, 3.02, 36.73], [3.88, 0.97, 36.73], [2.38, 1.02, 34.82], [0.98, 3.05, 34.69], [5.13, 3.0, 32.75], [3.93, 0.88, 32.99], [2.58, 0.93, 31.03], [0.99, 2.83, 30.9], [4.88, 7.1, 52.15], [3.7, 5.05, 52.8], [2.44, 5.06, 50.68], [1.03, 7.1, 50.6], [5.28, 7.11, 48.61], [3.86, 5.06, 48.64], [2.43, 5.06, 46.64], [1.02, 7.11, 46.64], [5.29, 7.1, 44.66], [3.88, 5.06, 44.66], [2.43, 5.06, 42.67], [1.02, 7.11, 42.67], [5.29, 7.1, 40.69], [3.88, 5.06, 40.69], [2.43, 5.06, 38.71], [1.02, 7.11, 38.71], [5.29, 7.1, 36.73], [3.88, 5.06, 36.73], [2.42, 5.08, 34.71], [0.98, 7.1, 34.65], [5.28, 7.05, 32.59], [3.78, 5.06, 32.65], [2.47, 5.03, 30.5], [0.37, 6.61, 30.24]], "largest_force_eV_per_A": 0.031}, "notes_on_the_results": {"warnings": ["The slab of InN carries a field, by which its levels are put 0.14 eV lower at the interface than in its middle. The values are less sure for that.", "r²SCAN all but closes InN's gap, so its edges are less sure.", "In r²SCAN's narrower gaps the two crystals' bands overlap, so charge that passes between them may make the offsets too small."]}, "run_times": ["structure search with the learned potential PET-MAD and D3 (176 atoms): 306 s on 16 vCPUs (AMD EPYC).", "r²SCAN+rVV10 potentials and edges of a bulk crystal in our DFT code, 2 runs (2 to 4 atoms): 4 to 9 s each on 16 vCPUs (AMD EPYC, Intel Xeon).", "HSE06 band edges of a bulk crystal in our DFT code, 2 runs (2 to 4 atoms): 6 to 11 s each on 16 vCPUs (AMD EPYC, Intel Xeon).", "r²SCAN+rVV10 relaxation of a slab in our DFT code, 3 runs (72 to 176 atoms): 105 to 1,309 s each on 16 vCPUs (Intel Xeon).", "r²SCAN+rVV10 single point of a slab in our DFT code, 3 runs (72 to 176 atoms): 41 to 393 s each on 16 vCPUs (AMD EPYC, Intel Xeon)."]}